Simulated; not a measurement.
{"title": "Ordered monolayers of R–SH (R = 11-hydroxyundecyl) on bare RuAl(110)", "method": "Plane-wave PAW DFT in VASP 6.6.1, at 0 K with no vibrations. rev-vdW-DF2 relaxed the structures, and r²SCAN+rVV10, optB88-vdW and BEEF-vdW are single points on those. The three vdW-DFs use VASP's recommended PAW datasets at 500 eV, and r²SCAN+rVV10 harder ones at 600 eV. The single points have real-space projectors, a dipole correction and on a metal a finer mesh of k-points than the relaxations. Smearing is Gaussian, of 0.15 eV on a metal and otherwise 0.03, and energies are extrapolated to none. At each density, rigid molecules with extended chains were packed from random starts, the learned potential PET-MAD-S with D3 relaxed and varied the best of those, and DFT relaxed the lowest few. The free molecule is the lowest of up to four conformers, with its chain extended.", "known_errors": "This kind of calculation missed our marks against measured monolayers, each of which was compared at its measured density, or else at the one with the lowest energy per molecule. For 33 layers the change of work function was off by 0.5 to 0.6 eV (69 to 87%, by the functional), mostly too negative, which is about as poor as guessing one value. Only 8 of those were measured from a clean face, and there rev-vdW-DF2 was off by 0.4 eV (56%). The tilts of 22 were off by 23° (109%), mostly too large. The thicknesses of 13 were off by 18%, and the densities of 18 by 19%, both mostly too small. The energies are unchecked. A second, harder search of 55 random layers found a packing over 0.1 eV lower for 3 of them, by up to 0.3 eV (16%). It moved their changes of work function, which depend strongly on the packing, by about 0.14 eV (12%) on average, and by up to 1.6 eV. Finer k-points moved 16 layers' energies by at most 0.02 eV (0.3% on average). The layer is a perfect crystal with at most three molecules in its cell, on a flat face. So small a cell can space the heads unevenly, which overstates a layer's crowding. A real layer has disordered chains, domains and pinholes, and may rebuild the face, as thiolates do on Cu, Ag and Au by binding adatoms. The search started from the stated form of the head, with acidic protons free to move, so another form may be lower. No barrier to forming the layer, or to its falling apart, was calculated. The energies leave out the entropy that a gas loses on binding, and any solvent, so they don't by themselves say which density forms. ", "face": {"name": "bare RuAl(110)", "made": "The slab was cut from the bulk crystal, with 4 atomic layers. The lowest 2 are held at the bulk's places. It keeps the lattice constants of r²SCAN+rVV10, and was relaxed again in each layer's own cell.", "caveat": "In r²SCAN+rVV10 this slab is slightly lower with weak magnetic moments, which may be an artefact of the functional."}, "molecule": {"formula": "C₁₁H₂₄OS", "smiles": "SCCCCCCCCCCCO", "R": "11-hydroxyundecyl"}, "equation": "R–SH → RS* + ½ H₂", "notation": "* marks what is on the face, and a negative energy is downhill from the clean face and the gas. A tilt is from the face's normal, and the thickness runs from the clean face's highest atom to each molecule's highest, both other than H, and is averaged over the cell's molecules. The change of work function is that of the vacuum level over the face, against that under the slab.", "layers": [{"molecules_per_nm²": 5.32, "area_per_molecule_Å²": 18.8, "molecules_in_the_cell": 2, "k_points": "6×8", "energy_of_the_equation_per_molecule_eV": {"rev-vdW-DF2": -3.04, "r²SCAN+rVV10": -3.12, "optB88-vdW": -3.35, "BEEF-vdW": -2.44}, "energy_per_area_in_rev-vdW-DF2_eV_per_nm²": -16.2, "change_of_work_function_eV": {"rev-vdW-DF2": -0.14, "r²SCAN+rVV10": -0.16, "optB88-vdW": -0.09, "BEEF-vdW": -0.02}, "work_function_of_the_clean_slab_eV": {"rev-vdW-DF2": 4.94, "r²SCAN+rVV10": 4.81, "optB88-vdW": 4.91, "BEEF-vdW": 4.91}, "tilt_of_each_tail_degrees": [13, 15], "thickness_Å": 16.6, "gauche_bonds_within_the_cell's_tails": 0, "each_molecule's_bonds_to_the_face_Å": ["S–Ru 2.30, S–Ru 2.38", "S–Ru 2.31, S–Ru 2.41"], "packings_relaxed_with_the_potential": 80, "DFT's_other_packings_above_it_eV_per_molecule": [0.11, 0.28]}, {"molecules_per_nm²": 3.99, "area_per_molecule_Å²": 25.1, "molecules_in_the_cell": 1, "k_points": "9×9", "energy_of_the_equation_per_molecule_eV": {"rev-vdW-DF2": -3.14, "r²SCAN+rVV10": -3.27, "optB88-vdW": -3.43, "BEEF-vdW": -2.57}, "energy_per_area_in_rev-vdW-DF2_eV_per_nm²": -12.5, "change_of_work_function_eV": {"rev-vdW-DF2": -1.18, "r²SCAN+rVV10": -1.2, "optB88-vdW": -1.14, "BEEF-vdW": -1.05}, "work_function_of_the_clean_slab_eV": {"rev-vdW-DF2": 4.97, "r²SCAN+rVV10": 4.81, "optB88-vdW": 4.92, "BEEF-vdW": 4.91}, "tilt_of_each_tail_degrees": [45], "thickness_Å": 12.5, "gauche_bonds_within_the_cell's_tails": 0, "each_molecule's_bonds_to_the_face_Å": ["S–Ru 2.34, S–Ru 2.34"], "packings_relaxed_with_the_potential": 63, "DFT's_other_packings_above_it_eV_per_molecule": [0.55]}, {"molecules_per_nm²": 3.19, "area_per_molecule_Å²": 31.3, "molecules_in_the_cell": 2, "k_points": "5×6", "energy_of_the_equation_per_molecule_eV": {"rev-vdW-DF2": -3.03, "r²SCAN+rVV10": -3.19, "optB88-vdW": -3.32, "BEEF-vdW": -2.35}, "energy_per_area_in_rev-vdW-DF2_eV_per_nm²": -9.7, "change_of_work_function_eV": {"rev-vdW-DF2": -1.14, "r²SCAN+rVV10": -1.16, "optB88-vdW": -1.1, "BEEF-vdW": -1.03}, "work_function_of_the_clean_slab_eV": {"rev-vdW-DF2": 4.95, "r²SCAN+rVV10": 4.81, "optB88-vdW": 4.92, "BEEF-vdW": 4.91}, "tilt_of_each_tail_degrees": [59, 58], "thickness_Å": 10.0, "gauche_bonds_within_the_cell's_tails": 0, "each_molecule's_bonds_to_the_face_Å": ["S–Ru 2.34, S–Ru 2.34", "S–Ru 2.34, S–Ru 2.34, S–Al 2.71"], "packings_relaxed_with_the_potential": 80, "DFT's_other_packings_above_it_eV_per_molecule": [0.1, 0.12]}], "between_the_densities": {"molecules_per_nm²_with_the_lowest_energy_per_molecule": {"rev-vdW-DF2": 3.99, "r²SCAN+rVV10": 3.99, "optB88-vdW": 3.99, "BEEF-vdW": 3.99}, "one_density_is_within_0.05_eV_of_the_lowest_in_every_method": true, "energy_of_each_added_molecule_eV": {"from 3.19 to 3.99 per nm²": {"rev-vdW-DF2": -3.6, "r²SCAN+rVV10": -3.6, "optB88-vdW": -3.8, "BEEF-vdW": -3.4}, "from 3.99 to 5.32 per nm²": {"rev-vdW-DF2": -2.7, "r²SCAN+rVV10": -2.7, "optB88-vdW": -3.1, "BEEF-vdW": -2.1}}, "note": "An added molecule's energy is a small difference between two layers, which magnifies their errors several times."}, "structure_of_one_layer": {"molecules_per_nm²": 5.32, "cell_Å": [[-5.954, 4.21, 0.0], [-2.977, -4.21, 0.0], [0.0, 0.0, 42.0]], "atoms_Å": ["Ru -2.98 2.10 1.00 held", "Al -1.49 0.00 1.00 held", "Ru -2.98 0.00 3.10 held", "Al -4.47 -2.10 3.10 held", "Ru -2.97 2.11 5.21", "Al -4.46 0.01 5.18", "Ru -5.99 -0.03 7.38", "Al -4.48 2.02 7.28", "Ru -2.98 -2.10 1.00 held", "Al -7.44 0.00 1.00 held", "Ru 0.00 0.00 3.10 held", "Al -1.49 -2.10 3.10 held", "Ru -2.98 -2.11 5.21", "Al -1.48 0.01 5.24", "Ru -2.92 0.01 7.37", "Al -4.44 -2.04 7.29", "Ru -5.95 2.10 1.00 held", "Al -4.47 0.00 1.00 held", "Ru -5.95 0.00 3.10 held", "Al -4.47 2.10 3.10 held", "Ru -5.96 2.11 5.22", "Al -7.46 -0.01 5.25", "Ru -2.99 -4.28 7.71", "Al -1.51 -2.13 7.24", "S -7.20 -0.02 9.34", "C -7.09 -1.50 10.45", "C -6.77 -1.03 11.86", "C -6.59 -2.20 12.84", "C -6.41 -1.72 14.28", "C -6.26 -2.85 15.30", "C -6.16 -2.33 16.73", "C -6.04 -3.43 17.79", "C -6.02 -2.85 19.20", "C -6.02 -3.87 20.34", "C -6.26 -3.17 21.68", "C -6.46 -4.09 22.88", "O -7.08 -3.37 23.96", "H -8.04 -2.05 10.39", "H -6.29 -2.15 10.06", "H -7.58 -0.37 12.23", "H -5.84 -0.42 11.85", "H -7.48 -2.86 12.79", "H -5.72 -2.81 12.53", "H -5.52 -1.06 14.34", "H -7.27 -1.09 14.56", "H -5.36 -3.45 15.05", "H -7.13 -3.53 15.22", "H -7.05 -1.71 16.95", "H -5.29 -1.65 16.81", "H -5.13 -4.03 17.61", "H -6.90 -4.12 17.69", "H -5.15 -2.17 19.31", "H -6.92 -2.20 19.32", "H -5.07 -4.44 20.34", "H -6.83 -4.61 20.16", "H -7.17 -2.56 21.58", "H -5.44 -2.46 21.88", "H -5.49 -4.49 23.24", "H -7.10 -4.95 22.60", "H -7.98 -3.77 24.10", "S -1.76 0.21 9.36", "C -2.39 -1.05 10.57", "C -1.55 -1.17 11.84", "C -2.34 -1.76 13.01", "C -1.46 -1.98 14.25", "C -2.23 -2.46 15.48", "C -1.35 -2.61 16.72", "C -2.11 -3.03 17.97", "C -1.22 -3.12 19.21", "C -1.95 -3.57 20.48", "C -0.99 -3.76 21.66", "C -1.64 -4.30 22.93", "O -0.66 -4.74 23.88", "H -3.40 -0.65 10.80", "H -2.52 -2.02 10.07", "H -1.17 -0.17 12.13", "H -0.67 -1.80 11.63", "H -3.18 -1.10 13.26", "H -2.79 -2.73 12.70", "H -0.66 -2.70 14.01", "H -0.95 -1.02 14.50", "H -2.72 -3.43 15.25", "H -3.06 -1.75 15.69", "H -0.84 -1.64 16.91", "H -0.54 -3.34 16.51", "H -2.58 -4.02 17.79", "H -2.94 -2.33 18.16", "H -0.38 -3.82 19.01", "H -0.75 -2.13 19.39", "H -2.47 -4.53 20.28", "H -2.74 -2.85 20.74", "H -0.48 -2.81 21.88", "H -0.20 -4.47 21.35", "H -2.31 -5.14 22.68", "H -2.27 -3.51 23.40", "H -0.78 -5.71 24.03"]}, "run_times": ["rev-vdW-DF2 relaxation of a molecule in VASP, with the learned potential PET-MAD-S choosing the steps, 4 runs (37 atoms): 345 to 493 s each on 32 vCPUs (AMD EPYC, Intel Xeon).", "single points of a molecule in VASP, in rev-vdW-DF2, optB88-vdW, BEEF-vdW (37 atoms): 361 s on 32 vCPUs (AMD EPYC).", "single points of a molecule in VASP, in r²SCAN+rVV10 (37 atoms): 386 s on 32 vCPUs (Intel Xeon).", "rev-vdW-DF2 relaxation of a molecule in VASP, with the learned potential PET-MAD-S choosing the steps (2 atoms): 160 s on 8 vCPUs (AMD EPYC).", "single points of a molecule in VASP, in rev-vdW-DF2, optB88-vdW, BEEF-vdW (2 atoms): 206 s on 8 vCPUs (AMD EPYC).", "single points of a molecule in VASP, in r²SCAN+rVV10 (2 atoms): 183 s on 8 vCPUs (AMD EPYC).", "search over packings with the learned potential PET-MAD-S and D3, 2 runs (96 to 112 atoms): 322 to 700 s each on 32 vCPUs (AMD EPYC, Intel Xeon).", "rev-vdW-DF2 relaxation in VASP, with the learned potential PET-MAD-S choosing the steps, 9 runs (52 to 112 atoms): 1,100 to 6,296 s each on 32 vCPUs (AMD EPYC, Intel Xeon).", "rev-vdW-DF2 relaxation in VASP, with the learned potential PET-MAD-S choosing the steps, 8 runs (16 to 40 atoms): 523 to 2,120 s each on 16 vCPUs (AMD EPYC, Intel Xeon).", "single points in VASP, in rev-vdW-DF2, optB88-vdW, BEEF-vdW, 4 runs (52 to 112 atoms): 1,780 to 4,904 s each on 32 vCPUs (AMD EPYC, Intel Xeon).", "single points in VASP, in r²SCAN+rVV10, 6 runs (16 to 112 atoms): 2,075 to 6,580 s each on 32 vCPUs (AMD EPYC, Intel Xeon).", "single points in VASP, in rev-vdW-DF2, with spin, 3 runs (52 to 112 atoms): 808 to 1,037 s each on 32 vCPUs (AMD EPYC, Intel Xeon).", "single points in VASP, in rev-vdW-DF2, optB88-vdW, BEEF-vdW, 4 runs (16 to 40 atoms): 1,197 to 2,850 s each on 16 vCPUs (AMD EPYC, Intel Xeon).", "search over packings with the learned potential PET-MAD-S and D3 (52 atoms): 198 s on 16 vCPUs (AMD EPYC)."]}